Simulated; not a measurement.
{"series": "Adsorption of the methylaluminium chlorides on Ge(100)-(2×1), with one Cl on each dimer atom", "what_changes": "the number of Cl", "about": "These values are gathered from the members' own records, and the series may have further members that aren't given here. A pair of members is compared in the methods that have both. The methods disagree on it if two put it in opposite orders, each by more than any stated margin, and it's otherwise too close to tell if one is within that margin. Signs are counted likewise. A percentage is null where the mean size is within the margin. Agreement between methods doesn't show that they're right.", "quantities": [{"quantity": "adsorption energy, in eV", "methods_and_checks": ["Plane-wave PAW DFT, with one adsorbate in a periodic slab's cell. A learned potential proposed the poses, r²SCAN+rVV10 relaxed the best, and the other functionals took its lowest structure, which they relaxed again on metals and left as it was elsewhere, so another form may be lower in them. Each value is for the lowest structure found in which the adsorbate stays whole, counted from the clean slab and the free adsorbate, and is negative for binding. A member that reacted in every start, or in effect in its lowest structure, is missing. Reactions weren't searched for and no barrier was calculated, so a member with no remark on a lower product may be only metastable too. Members can also differ in their cell, as each one's coverage shows, and unlike surfaces in their slab's thickness and in how fully they're ended."], "members": [{"member": "AlMe3", "note": "0.8 per nm²; Al partly bonded to the surface's Cl at 2.81 Å; counted from the monomer, though its vapour can be largely dimers; the search also met a lower product of a reaction, at -1.80 eV in r²SCAN+rVV10; its class is unchecked against measurements", "r²SCAN+rVV10": -0.4, "rev-vdW-DF2": -0.35, "RPBE-D3": -0.31, "HSE06-D3": -0.44, "ωB97M-V": -0.41}, {"member": "AlMe2Cl", "note": "0.8 per nm²; Al bonded to the surface's Cl at 2.50 Å, reaching below the outermost atoms; counted from the monomer, though its vapour can be largely dimers; the search also met a lower product of a reaction, at -1.65 eV in r²SCAN+rVV10; its class is unchecked against measurements", "r²SCAN+rVV10": -0.57, "rev-vdW-DF2": -0.48, "RPBE-D3": -0.24, "HSE06-D3": -0.69, "ωB97M-V": -0.71}, {"member": "AlCl3", "note": "0.8 per nm²; Al bonded to the surface's Cl at 2.53 Å, reaching below the outermost atoms; counted from the monomer, though its vapour can be largely dimers; its class is unchecked against measurements", "r²SCAN+rVV10": -0.83, "rev-vdW-DF2": -0.68, "RPBE-D3": -0.38, "HSE06-D3": -0.98, "ωB97M-V": -1.05}], "agreement": {"margin": 0.05, "all methods": {"on_each_member's_sign": {"agree": 3, "disagree": 0}, "on_each_pair's_order": {"agree": 2, "disagree": 1}}, "rev-vdW-DF2 against r²SCAN+rVV10": {"on_each_member's_sign": {"agree": 3, "disagree": 0}, "on_each_pair's_order": {"agree": 3, "disagree": 0}, "mean_difference": 0.0967, "mean_absolute_difference_as_percent_of_the_mean_size": 16.1, "mean_absolute_difference_in_changes_between_members_as_percent_of_their_mean_size": 23.3}, "RPBE-D3 against r²SCAN+rVV10": {"on_each_member's_sign": {"agree": 3, "disagree": 0}, "on_each_pair's_order": {"agree": 2, "disagree": 1}, "mean_difference": 0.29, "mean_absolute_difference_as_percent_of_the_mean_size": 48.3, "mean_absolute_difference_in_changes_between_members_as_percent_of_their_mean_size": 83.7}, "HSE06-D3 against r²SCAN+rVV10": {"on_each_member's_sign": {"agree": 3, "disagree": 0}, "on_each_pair's_order": {"agree": 3, "disagree": 0}, "mean_difference": -0.103, "mean_absolute_difference_as_percent_of_the_mean_size": 17.2, "mean_absolute_difference_in_changes_between_members_as_percent_of_their_mean_size": 25.6}, "ωB97M-V against r²SCAN+rVV10": {"on_each_member's_sign": {"agree": 3, "disagree": 0}, "on_each_pair's_order": {"agree": 3, "disagree": 0}, "mean_difference": -0.123, "mean_absolute_difference_as_percent_of_the_mean_size": 20.6, "mean_absolute_difference_in_changes_between_members_as_percent_of_their_mean_size": 48.8}}}]}